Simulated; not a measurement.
{"series": "Wet etching by F⁻, with 3 further water molecules: SiF–OSi(OH)₃, with F or OSi(OH)₃ on the centre", "what_changes": "the number of OSi(OH)₃ groups on the centre", "about": "These values are gathered from the members' own records, and the series may have further members that aren't given here. A pair of members is compared in the methods that have both. The methods disagree on it if two put it in opposite orders, each by more than any stated margin, and it's otherwise too close to tell if one is within that margin. Signs are counted likewise. A percentage is null where the mean size is within the margin. Agreement between methods doesn't show that they're right.", "quantities": [{"quantity": "the free-energy barrier at 25 °C, in kJ/mol, as the largest rise from the separate reactants, their complex or an intermediate", "methods_and_checks": ["Each cluster is a free molecule, whose name gives the bond that breaks after a dash, or as atoms 1 and 2 of its SMILES, and one step's rate isn't a film's etch rate. The functionals' values are def2-TZVPD single points by PySCF 2.15.1, in SMD water unless another continuum is named, on B3LYP-D4's structures, which a learned potential proposed, and with B3LYP-D4's vibrations. Any CCSD(T) is Psi4 1.11's DLPNO, with MP2's correction to the basis limit and ωB97M-V's solvation. The separate reactants are the cluster alone, and the etchant with its waters, each at 1 mol/L but for water, which is pure. Every method's barrier is along the path whose top is the lowest found by ωB97M-V, though it may start from a minimum beside that path, and every method's highest free energy is on that same path, which needn't be the lowest by the other methods. These calculations missed their check against measurements. ωB97M-V's barriers are 13 kJ/mol (17%) off on average for molecules in water, and order 49 of 53 clearly different pairs rightly, but its differences are about as far off as the measured ones are large. Against films' etch rates it's 27 kJ/mol (30%) off for Si, Ge and their compounds, and 44 (54%) too low for metals' oxides. It orders only 24 of 35 clear pairs of films rightly, and wrongly makes nitride faster than silica in dilute HF, and Ge slower than Si in H₂O₂."], "members": [{"member": "SiF₃–OSi(OH)₃", "note": "Associative.", "ωB97M-V": 42.2, "PBE0-D3(BJ)": 42.9, "r²SCAN-D4": 31.6, "LC-ωPBE-D3(BJ)": 37.9, "CCSD(T)": 57.0, "ωB97M-V in C-PCM": 49.3}, {"member": "Si(OSi(OH)₃)F₂–OSi(OH)₃", "note": "Associative.", "ωB97M-V": 48.1, "PBE0-D3(BJ)": 54.6, "r²SCAN-D4": 43.5, "LC-ωPBE-D3(BJ)": 46.1, "ωB97M-V in C-PCM": 56.5}, {"member": "Si(OSi(OH)₃)₂F–OSi(OH)₃", "note": "Associative.", "ωB97M-V": 68.1, "PBE0-D3(BJ)": 81.2, "r²SCAN-D4": 73.1, "LC-ωPBE-D3(BJ)": 74.8, "ωB97M-V in C-PCM": 72.4}], "agreement": {"margin": 4.0, "all methods": {"on_each_member's_sign": {"agree": 3, "disagree": 0}, "on_each_pair's_order": {"agree": 3, "disagree": 0}}, "PBE0-D3(BJ) against ωB97M-V": {"on_each_member's_sign": {"agree": 3, "disagree": 0}, "on_each_pair's_order": {"agree": 3, "disagree": 0}, "mean_difference": 6.77, "mean_absolute_difference_as_percent_of_the_mean_size": 12.8, "mean_absolute_difference_in_changes_between_members_as_percent_of_their_mean_size": 47.9}, "r²SCAN-D4 against ωB97M-V": {"on_each_member's_sign": {"agree": 3, "disagree": 0}, "on_each_pair's_order": {"agree": 3, "disagree": 0}, "mean_difference": -3.4, "mean_absolute_difference_as_percent_of_the_mean_size": 12.8, "mean_absolute_difference_in_changes_between_members_as_percent_of_their_mean_size": 60.2}, "LC-ωPBE-D3(BJ) against ωB97M-V": {"on_each_member's_sign": {"agree": 3, "disagree": 0}, "on_each_pair's_order": {"agree": 3, "disagree": 0}, "mean_difference": 0.133, "mean_absolute_difference_as_percent_of_the_mean_size": 8.2, "mean_absolute_difference_in_changes_between_members_as_percent_of_their_mean_size": 42.5}, "ωB97M-V in C-PCM against ωB97M-V": {"on_each_member's_sign": {"agree": 3, "disagree": 0}, "on_each_pair's_order": {"agree": 3, "disagree": 0}, "mean_difference": 6.6, "mean_absolute_difference_as_percent_of_the_mean_size": 12.5, "mean_absolute_difference_in_changes_between_members_as_percent_of_their_mean_size": 15.8}}}, {"quantity": "the path's highest free energy above the separate reactants at 25 °C, in kJ/mol", "methods_and_checks": ["Each cluster is a free molecule, whose name gives the bond that breaks after a dash, or as atoms 1 and 2 of its SMILES, and one step's rate isn't a film's etch rate. The functionals' values are def2-TZVPD single points by PySCF 2.15.1, in SMD water unless another continuum is named, on B3LYP-D4's structures, which a learned potential proposed, and with B3LYP-D4's vibrations. Any CCSD(T) is Psi4 1.11's DLPNO, with MP2's correction to the basis limit and ωB97M-V's solvation. The separate reactants are the cluster alone, and the etchant with its waters, each at 1 mol/L but for water, which is pure. Every method's barrier is along the path whose top is the lowest found by ωB97M-V, though it may start from a minimum beside that path, and every method's highest free energy is on that same path, which needn't be the lowest by the other methods. These calculations missed their check against measurements. ωB97M-V's barriers are 13 kJ/mol (17%) off on average for molecules in water, and order 49 of 53 clearly different pairs rightly, but its differences are about as far off as the measured ones are large. Against films' etch rates it's 27 kJ/mol (30%) off for Si, Ge and their compounds, and 44 (54%) too low for metals' oxides. It orders only 24 of 35 clear pairs of films rightly, and wrongly makes nitride faster than silica in dilute HF, and Ge slower than Si in H₂O₂."], "members": [{"member": "SiF₃–OSi(OH)₃", "ωB97M-V": 9.0, "PBE0-D3(BJ)": 4.9, "r²SCAN-D4": -1.7, "LC-ωPBE-D3(BJ)": 11.7, "CCSD(T)": 20.3, "ωB97M-V in C-PCM": 6.2}, {"member": "Si(OSi(OH)₃)F₂–OSi(OH)₃", "ωB97M-V": 33.0, "PBE0-D3(BJ)": 39.4, "r²SCAN-D4": 20.5, "LC-ωPBE-D3(BJ)": 37.8, "ωB97M-V in C-PCM": 34.8}, {"member": "Si(OSi(OH)₃)₂F–OSi(OH)₃", "ωB97M-V": 53.6, "PBE0-D3(BJ)": 56.5, "r²SCAN-D4": 43.0, "LC-ωPBE-D3(BJ)": 62.8, "ωB97M-V in C-PCM": 49.5}], "agreement": {"margin": 4.0, "all methods": {"on_each_member's_sign": {"agree": 2, "disagree": 0, "too_close_to_tell": 1}, "on_each_pair's_order": {"agree": 3, "disagree": 0}}, "PBE0-D3(BJ) against ωB97M-V": {"on_each_member's_sign": {"agree": 3, "disagree": 0}, "on_each_pair's_order": {"agree": 3, "disagree": 0}, "mean_difference": 1.73, "mean_absolute_difference_as_percent_of_the_mean_size": 14.0, "mean_absolute_difference_in_changes_between_members_as_percent_of_their_mean_size": 23.5}, "r²SCAN-D4 against ωB97M-V": {"on_each_member's_sign": {"agree": 2, "disagree": 0, "too_close_to_tell": 1}, "on_each_pair's_order": {"agree": 3, "disagree": 0}, "mean_difference": -11.3, "mean_absolute_difference_as_percent_of_the_mean_size": 35.4, "mean_absolute_difference_in_changes_between_members_as_percent_of_their_mean_size": 4.3}, "LC-ωPBE-D3(BJ) against ωB97M-V": {"on_each_member's_sign": {"agree": 3, "disagree": 0}, "on_each_pair's_order": {"agree": 3, "disagree": 0}, "mean_difference": 5.57, "mean_absolute_difference_as_percent_of_the_mean_size": 17.5, "mean_absolute_difference_in_changes_between_members_as_percent_of_their_mean_size": 14.6}, "ωB97M-V in C-PCM against ωB97M-V": {"on_each_member's_sign": {"agree": 3, "disagree": 0}, "on_each_pair's_order": {"agree": 3, "disagree": 0}, "mean_difference": -1.7, "mean_absolute_difference_as_percent_of_the_mean_size": 9.1, "mean_absolute_difference_in_changes_between_members_as_percent_of_their_mean_size": 13.2}}}]}